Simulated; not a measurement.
{"series": "Adsorption of the compounds MF3 on W(110), with half a layer of O in threefold hollows (2×1)", "what_changes": "the central atom M", "about": "These values are gathered from the members' own records, and the series may have further members that aren't given here. A pair of members is compared in the methods that have both. The methods disagree on it if two put it in opposite orders, each by more than any stated margin, and it's otherwise too close to tell if one is within that margin. Signs are counted likewise. A percentage is null where the mean size is within the margin. Agreement between methods doesn't show that they're right.", "quantities": [{"quantity": "adsorption energy, in eV", "methods_and_checks": ["Plane-wave PAW DFT, with one adsorbate in a periodic slab's cell. A learned potential proposed the poses, r²SCAN+rVV10 relaxed the best, and the other functionals took its lowest structure, which they relaxed again on metals and left as it was elsewhere, so another form may be lower in them. Each value is for the lowest structure found in which the adsorbate stays whole, counted from the clean slab and the free adsorbate, and is negative for binding. A member that reacted in every start, or in effect in its lowest structure, is missing. Reactions weren't searched for and no barrier was calculated, so a member with no remark on a lower product may be only metastable too. Members can also differ in their cell, as each one's coverage shows, and unlike surfaces in their slab's thickness and in how fully they're ended."], "members": [{"member": "BF3", "note": "0.9 per nm²; F bonded to the surface's W at 2.21 Å; its class is unchecked against measurements", "r²SCAN+rVV10": -0.74, "rev-vdW-DF2": -0.5, "vdW-DF2": -0.34}, {"member": "NF3", "note": "0.9 per nm²; N partly bonded to the surface's W at 2.83 Å; the search also met a lower product of a reaction, at -10.64 eV in r²SCAN+rVV10; its class is unchecked against measurements", "r²SCAN+rVV10": -0.29, "rev-vdW-DF2": -0.19, "vdW-DF2": -0.19}], "agreement": {"margin": 0.05, "all methods": {"on_each_member's_sign": {"agree": 2, "disagree": 0}, "on_each_pair's_order": {"agree": 1, "disagree": 0}}, "rev-vdW-DF2 against r²SCAN+rVV10": {"on_each_member's_sign": {"agree": 2, "disagree": 0}, "on_each_pair's_order": {"agree": 1, "disagree": 0}, "mean_difference": 0.17, "mean_absolute_difference_as_percent_of_the_mean_size": 33.0, "mean_absolute_difference_in_changes_between_members_as_percent_of_their_mean_size": 31.1}, "vdW-DF2 against r²SCAN+rVV10": {"on_each_member's_sign": {"agree": 2, "disagree": 0}, "on_each_pair's_order": {"agree": 1, "disagree": 0}, "mean_difference": 0.25, "mean_absolute_difference_as_percent_of_the_mean_size": 48.5, "mean_absolute_difference_in_changes_between_members_as_percent_of_their_mean_size": 66.7}}}]}